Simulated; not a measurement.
{"series": "Paramagnetic pairs with Si on a site of Ga in zinc-blende GaAs, at the charge +1", "what_changes": "its partner (a small v is a vacancy)", "about": "These values are gathered from the members' own records, and the series may have further members that aren't given here. A pair of members is compared in the methods that have both. The methods disagree on it if two put it in opposite orders, each by more than any stated margin, and it's otherwise too close to tell if one is within that margin. Signs are counted likewise. A percentage is null where the mean size is within the margin. Agreement between methods doesn't show that they're right.", "quantities": [{"quantity": "the principal hyperfine coupling of ⁷⁵As, for the shell and along the axis where it's largest in HSE06, in MHz", "methods_and_checks": ["These are calculated by DFT in VASP, in HSE06, a dielectric-dependent PBE0, r²SCAN and PBEsol, all at HSE06's static structure, with no spin–orbit coupling. Even in the hybrids, a small isotropic part can be off by tens of per cent or more for that reason, as each record's tests on radicals show. Each cell has one k-point. For the same spin density a coupling goes as 1/S. Against measured couplings, HSE06's median error in size was 7% for nuclei other than transition-metal guests' own, which passed our check, and 39% for those, which missed it: d³ and d⁵ ions were too small, and the d⁷ and d⁸ ions of Co, Ni and Cu too large."], "members": [{"member": "H_i, S = 1/2", "note": "never the lowest charge", "HSE06": 545.0, "DD-PBE0": 465.0, "r²SCAN": 529.0, "PBEsol": 436.0}, {"member": "O_As, S = 1/2", "note": "never the lowest charge. In PBEsol this coupling differs between the one k-point and a mesh by 11% of the larger.", "HSE06": 132.0, "DD-PBE0": 110.0, "r²SCAN": 133.0, "PBEsol": 89.5}, {"member": "v_As, S = 1/2", "note": "never the lowest charge", "HSE06": 88.4, "DD-PBE0": 84.3, "r²SCAN": 93.2}]}, {"quantity": "the principal hyperfine coupling of ⁶⁹Ga, for the shell and along the axis where it's largest in HSE06, in MHz", "methods_and_checks": ["These are calculated by DFT in VASP, in HSE06, a dielectric-dependent PBE0, r²SCAN and PBEsol, all at HSE06's static structure, with no spin–orbit coupling. Even in the hybrids, a small isotropic part can be off by tens of per cent or more for that reason, as each record's tests on radicals show. Each cell has one k-point. For the same spin density a coupling goes as 1/S. Against measured couplings, HSE06's median error in size was 7% for nuclei other than transition-metal guests' own, which passed our check, and 39% for those, which missed it: d³ and d⁵ ions were too small, and the d⁷ and d⁸ ions of Co, Ni and Cu too large."], "members": [{"member": "H_i, S = 1/2", "note": "never the lowest charge", "HSE06": 50.2, "DD-PBE0": 55.0, "r²SCAN": 54.5, "PBEsol": 61.6}, {"member": "O_As, S = 1/2", "note": "never the lowest charge", "HSE06": 1877.0, "DD-PBE0": 1603.0, "r²SCAN": 1802.0, "PBEsol": 1360.0}, {"member": "v_As, S = 1/2", "note": "never the lowest charge. In PBEsol this coupling differs between the one k-point and a mesh by 11% of the larger.", "HSE06": 285.0, "DD-PBE0": 271.0, "r²SCAN": 287.0, "PBEsol": 255.0}], "agreement": {"margin": 1.0, "all methods": {"on_each_member's_sign": {"agree": 3, "disagree": 0}, "on_each_pair's_order": {"agree": 3, "disagree": 0}}, "DD-PBE0 against HSE06": {"on_each_member's_sign": {"agree": 3, "disagree": 0}, "on_each_pair's_order": {"agree": 3, "disagree": 0}, "mean_difference": -94.4, "mean_absolute_difference_as_percent_of_the_mean_size": 13.2, "mean_absolute_difference_in_changes_between_members_as_percent_of_their_mean_size": 15.3}, "r²SCAN against HSE06": {"on_each_member's_sign": {"agree": 3, "disagree": 0}, "on_each_pair's_order": {"agree": 3, "disagree": 0}, "mean_difference": -22.9, "mean_absolute_difference_as_percent_of_the_mean_size": 3.7, "mean_absolute_difference_in_changes_between_members_as_percent_of_their_mean_size": 4.3}, "PBEsol against HSE06": {"on_each_member's_sign": {"agree": 3, "disagree": 0}, "on_each_pair's_order": {"agree": 3, "disagree": 0}, "mean_difference": -179.0, "mean_absolute_difference_as_percent_of_the_mean_size": 25.2, "mean_absolute_difference_in_changes_between_members_as_percent_of_their_mean_size": 28.9}}}]}